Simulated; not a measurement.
{"title": "Cl dissolved in CoAl, between its sites and at its vacancies", "series": ["Cl in intermetallic compounds, at vacancies", "Cl in intermetallic compounds, between the sites", "Light impurities in CoAl, at Al vacancies", "Light impurities in CoAl, at Co vacancies", "Light impurities in CoAl, between the sites"], "method": "Plane-wave PAW DFT in VASP 6.6.1, in a neutral periodic cell of the ideal crystal, of fixed size, with no spin–orbit coupling. The supercells have no spin, though PBEsol tested the guest's main structures for a moment. The learned potentials PET-MAD-S 1.6 and PET-OMat-S 1.0 proposed structures and shaped the optimiser's steps, and give none of the values. r²SCAN relaxed them with quicker settings: a coarse 2×2×2 k-mesh, a smearing of 0.2 eV, a cutoff of 400 eV, and softer PAW datasets, some with fewer semicore shells. Those also gave the guest's force constants, by central differences with the host held still. Its final energies are single points at 500 eV, with the recommended or harder datasets, on a 5×5×5 mesh in the coarse mesh's density (Harris's energy), extrapolated from a smearing of 0.1 eV to none. For those each structure was given any symmetry that it had within 0.1 Å, and stretched to those datasets' lattice, which was relaxed at 800 eV. r²SCAN+rVV10, PBEsol and RPBE gave single points at those structures on the coarse mesh, stretched to each one's own lattice (for r²SCAN+rVV10 only to first order, by the pressure), and take r²SCAN's correction for the mesh and its force constants. Each relaxed its own gases and elements.", "search": "Each potential relaxed the guest from starts all over the crystal and within 2.8 Å of each vacancy, and shook the lowest forms. Forms with a neighbour of another element in the vacancy, and the guest at that neighbour's site, were also sought. r²SCAN screened the unlike low ones by single points, and relaxed the likeliest. A lower form can be missed, and the guest meets no other defect or guest. Twenty random cases were searched again, harder and from another seed but with the same potentials. They gave no lower interstitial, and one trap that was 0.04 eV lower. ", "definitions": "A solution energy is that of putting one guest atom in the crystal, in the lowest form found, and is positive where that costs energy. It's static unless it has the zero-point energies, of the guest and the gas alone. At a vacancy the guest may take the empty site or lie beside it, and the removed atom joins its own pure element (face-centred cubic Al; hexagonal close-packed Co), so those energies are lower in a crystal that is poor in that element, and the sites are not for one equilibrium. A binding energy is that gained when an interstitial guest meets a vacancy that is already there. A solubility is the guests per host atom in equilibrium with 1 bar of each named gas, for an ideal gas and guests that don't meet. Above about −2 it only says how far the guest's activity must fall for the solution to be dilute, and any compound that the guest forms with the host would cap it. Values at a temperature count the guest's own harmonic vibrations and its equivalent places, but not the host's vibrations, expansion, melting or changes of phase, which can be worth a decade or two. A relaxation volume is the defect's swelling of the crystal at a fixed shape: the rise in the cell's pressure times its volume, over the bulk modulus for an even scaling of the perfect crystal. A free crystal's can differ much where the crystal is anisotropic or its atoms shift under pressure, and a small one even in sign. The strain energy is roughly what the even swelling would release, and hasn't been taken off.", "known_errors": "We found no sound measurement for this sort of guest and host, so these values are unchecked. In tests, a still finer mesh moved solution and binding energies by up to 0.07 eV (6%) in eight cases, harder datasets at 600 eV by up to 0.04 eV (1%) in six, and a self-consistent density moved five solution energies by up to 0.03 eV (1%). Seventeen metals' vacancies were within 3% of a second program's. The fine mesh's own correction can be 0.6 eV (20 to 60%), so the other methods, which borrow it, aren't wholly independent. The cell's size wasn't tested. Relaxation volumes come from the coarse mesh, and were up to 12% off for five interstitials, and probably about 20% for copper's vacancy, though one doubtful test gave 50%.", "doubts": ["In tests with spin in another program, r²SCAN gave this crystal moments, alone or around a vacancy, which are probably an error of that functional. These runs leave them out.", "Some of these results are doubtful; see the notes after them."], "host": {"name": "CoAl", "structure": "CsCl type", "space_group": "Pm-3m (221)", "r²SCAN lattice constants, Å": [2.822, 2.822, 2.822], "r²SCAN bulk modulus, under a uniform stretch with no relaxation, GPa": 198, "supercell": "108 sites, about 12 Å or more from their images", "formation energy, eV per atom": {"r²SCAN": -0.57, "r²SCAN+rVV10": -0.56, "PBEsol": -0.63, "RPBE": -0.58}, "r²SCAN mean Bader charges, e": {"Co": -2.05, "Al": 2.05}}, "forms": {"as an interstitial": {"solution energy, eV": {"from Cl₂ gas": {"static": {"r²SCAN": 7.7, "r²SCAN+rVV10": 7.57, "PBEsol": 6.71, "RPBE": 7.03}, "with zero-point energies": {"r²SCAN": 7.76, "r²SCAN+rVV10": 7.63, "PBEsol": 6.77, "RPBE": 7.09}}, "from HCl, leaving H₂": {"static": {"r²SCAN": 8.68, "r²SCAN+rVV10": 8.54, "PBEsol": 7.65, "RPBE": 7.94}, "with zero-point energies": {"r²SCAN": 8.71, "r²SCAN+rVV10": 8.57, "PBEsol": 7.68, "RPBE": 7.97}}}, "agreement": "r²SCAN, r²SCAN+rVV10, PBEsol and RPBE put the static solution energy from Cl₂ gas from 6.71 to 7.70 eV, a spread of 13% of r²SCAN's value.", "log₁₀ of the solubility in this form": {"under Cl₂": {"100 °C": {"r²SCAN": -109.0, "r²SCAN+rVV10": -107.2, "PBEsol": -95.6, "RPBE": -99.9}, "400 °C": {"r²SCAN": -62.4, "r²SCAN+rVV10": -61.4, "PBEsol": -54.9, "RPBE": -57.3}, "800 °C": {"r²SCAN": -40.7, "r²SCAN+rVV10": -40.1, "PBEsol": -36.0, "RPBE": -37.5}}, "under HCl and H₂": {"100 °C": {"r²SCAN": -122.3, "r²SCAN+rVV10": -120.4, "PBEsol": -108.4, "RPBE": -112.3}, "400 °C": {"r²SCAN": -69.9, "r²SCAN+rVV10": -68.9, "PBEsol": -62.2, "RPBE": -64.4}, "800 °C": {"r²SCAN": -45.6, "r²SCAN+rVV10": -44.9, "PBEsol": -40.7, "RPBE": -42.1}}}, "r²SCAN's lowest form": {"form": "The guest lies 1.56 Å from the nearest site, which is one of Al.", "guest's nearest atoms' distances, Å": {"Co": [1.98, 1.98, 2.53, 2.53], "Al": [2.06, 2.06]}, "guest's Bader charge, e": -1.23, "guest's Bader volume, Å³": 14.0, "quanta of the guest's vibrations, meV": [41, 56, 57], "relaxation volume, Å³": 25.2, "strain energy of the fixed cell, eV": 0.32, "atoms around the guest (x y z from it, Å)": "Co 0.85 -1.79 0.00; Co 0.85 1.79 0.00; Al -0.84 0.00 1.88; Al -0.84 0.00 -1.88; Co -2.08 1.44 0.00; Co -2.08 -1.44 0.00; Al 2.20 0.00 -1.44; Al 2.20 0.00 1.44; Co 0.76 1.44 2.85; Co 0.76 -1.44 2.85; Co 0.76 1.44 -2.85; Co 0.76 -1.44 -2.85; Al -0.68 -2.87 -1.45; Al -0.68 -2.87 1.45; Al -0.68 2.87 -1.45; Al -0.68 2.87 1.45"}}, "at the Al vacancy": {"lone vacancy's formation energy, eV": {"r²SCAN": 3.24, "r²SCAN+rVV10": 3.32, "PBEsol": 3.2, "RPBE": 2.81}, "solution energy, with the making of the vacancy, eV": {"from Cl₂ gas": {"static": {"r²SCAN": 5.45, "r²SCAN+rVV10": 5.28, "PBEsol": 4.53, "RPBE": 5.04}, "with zero-point energies": {"r²SCAN": 5.48, "r²SCAN+rVV10": 5.3, "PBEsol": 4.56, "RPBE": 5.06}}, "from HCl, leaving H₂": {"static": {"r²SCAN": 6.43, "r²SCAN+rVV10": 6.24, "PBEsol": 5.46, "RPBE": 5.94}, "with zero-point energies": {"r²SCAN": 6.42, "r²SCAN+rVV10": 6.24, "PBEsol": 5.46, "RPBE": 5.94}}}, "binding energy, eV": {"static": {"r²SCAN": 5.49, "r²SCAN+rVV10": 5.61, "PBEsol": 5.38, "RPBE": 4.8}, "with zero-point energies": {"r²SCAN": 5.52, "r²SCAN+rVV10": 5.65, "PBEsol": 5.41, "RPBE": 4.83}}, "agreement": "r²SCAN, r²SCAN+rVV10, PBEsol and RPBE put the static binding energy from 4.80 to 5.61 eV, a spread of 15% of r²SCAN's value.", "log₁₀ of the vacancies per host atom that would trap half of the guests": {"100 °C": {"r²SCAN": -74.9, "r²SCAN+rVV10": -76.6, "PBEsol": -73.5, "RPBE": -65.6}, "400 °C": {"r²SCAN": -41.8, "r²SCAN+rVV10": -42.7, "PBEsol": -41.0, "RPBE": -36.7}, "800 °C": {"r²SCAN": -26.5, "r²SCAN+rVV10": -27.1, "PBEsol": -26.0, "RPBE": -23.3}}, "in r²SCAN": {"form": "The guest is on a site of Al, 0.49 Å from its centre.", "guest's nearest atoms' distances, Å": {"Co": [2.2, 2.2, 2.2, 2.2, 2.8, 2.8, 2.8, 2.8], "Al": [2.48]}, "guest's Bader charge, e": -0.72, "guest's Bader volume, Å³": 13.6, "quanta of the guest's vibrations, meV": [28, 31, 31], "relaxation volume, Å³": 6.1, "strain energy of the fixed cell, eV": 0.02, "atoms around the guest (x y z from it, Å)": "Co 1.41 -0.91 -1.41; Co -1.41 -0.91 -1.41; Co 1.41 -0.91 1.41; Co -1.41 -0.91 1.41; Al 0.00 -2.48 0.00; Co -1.44 1.91 -1.44; Co 1.44 1.91 1.44; Co -1.44 1.91 1.44; Co 1.44 1.91 -1.44; Al 0.00 0.52 2.87; Al -2.87 0.52 0.00; Al 0.00 0.52 -2.87; Al 2.87 0.52 0.00; Al 0.00 3.27 0.00"}}, "at the Co vacancy": {"lone vacancy's formation energy, eV": {"r²SCAN": 1.02, "r²SCAN+rVV10": 1.07, "PBEsol": 1.1, "RPBE": 0.94}, "solution energy, with the making of the vacancy, eV": {"from Cl₂ gas": {"static": {"r²SCAN": 4.82, "r²SCAN+rVV10": 4.65, "PBEsol": 4.06, "RPBE": 4.47}, "with zero-point energies": {"r²SCAN": 4.84, "r²SCAN+rVV10": 4.67, "PBEsol": 4.08, "RPBE": 4.49}}, "from HCl, leaving H₂": {"static": {"r²SCAN": 5.8, "r²SCAN+rVV10": 5.62, "PBEsol": 5.0, "RPBE": 5.38}, "with zero-point energies": {"r²SCAN": 5.78, "r²SCAN+rVV10": 5.6, "PBEsol": 4.99, "RPBE": 5.37}}}, "binding energy, eV": {"static": {"r²SCAN": 3.91, "r²SCAN+rVV10": 3.99, "PBEsol": 3.75, "RPBE": 3.5}, "with zero-point energies": {"r²SCAN": 3.95, "r²SCAN+rVV10": 4.04, "PBEsol": 3.79, "RPBE": 3.54}}, "agreement": "r²SCAN, r²SCAN+rVV10, PBEsol and RPBE put the static binding energy from 3.50 to 3.99 eV, a spread of 13% of r²SCAN's value.", "log₁₀ of the vacancies per host atom that would trap half of the guests": {"100 °C": {"r²SCAN": -54.0, "r²SCAN+rVV10": -55.1, "PBEsol": -51.8, "RPBE": -48.4}, "400 °C": {"r²SCAN": -30.4, "r²SCAN+rVV10": -31.0, "PBEsol": -29.2, "RPBE": -27.3}, "800 °C": {"r²SCAN": -19.5, "r²SCAN+rVV10": -19.9, "PBEsol": -18.7, "RPBE": -17.5}}, "in r²SCAN": {"form": "The guest is on a site of Co, 0.42 Å from its centre.", "guest's nearest atoms' distances, Å": {"Al": [2.38, 2.38, 2.38, 2.38, 2.73, 2.73, 2.73, 2.73], "Co": [2.41, 2.93, 2.93, 2.93, 2.93]}, "guest's Bader charge, e": -1.24, "guest's Bader volume, Å³": 16.5, "quanta of the guest's vibrations, meV": [21, 23, 23], "relaxation volume, Å³": 10.8, "strain energy of the fixed cell, eV": 0.06, "atoms around the guest (x y z from it, Å)": "Al -1.05 1.51 1.51; Al -1.05 -1.51 -1.51; Al -1.05 -1.51 1.51; Al -1.05 1.51 -1.51; Co -2.41 0.00 0.00; Al 1.84 -1.42 1.42; Al 1.84 1.42 -1.42; Al 1.84 1.42 1.42; Al 1.84 -1.42 -1.42; Co 0.41 0.00 2.91; Co 0.41 -2.91 0.00; Co 0.41 2.91 0.00; Co 0.41 0.00 -2.91; Co 3.28 0.00 0.00"}}}, "notes_on_the_results": {"doubts": ["The fixed cell holds 0.32 eV of strain with the lowest interstitial, and in a larger one its energy would probably be lower by half of that or more."]}, "run_times": ["a perfect crystal, relaxed in r²SCAN in VASP, 4 runs (1 to 2 atoms): 50 to 189 s each on 32 vCPUs (AMD EPYC, Intel Xeon).", "a perfect crystal, relaxed in PBEsol in VASP, 3 runs (1 to 2 atoms): 21 to 140 s each on 32 vCPUs (AMD EPYC).", "a perfect crystal, relaxed in RPBE in VASP, 3 runs (1 to 2 atoms): 27 to 172 s each on 32 vCPUs (AMD EPYC).", "a perfect crystal, relaxed in r²SCAN+rVV10 in VASP, 3 runs (1 to 2 atoms): 52 to 237 s each on 32 vCPUs (AMD EPYC).", "a reference gas, relaxed in r²SCAN in VASP, with its vibrations, 3 runs (2 atoms): 197 to 272 s each on 16 vCPUs (AMD EPYC).", "a reference gas, relaxed in PBEsol in VASP, with its vibrations, 3 runs (2 atoms): 118 to 195 s each on 16 vCPUs (AMD EPYC).", "a reference gas, relaxed in RPBE in VASP, with its vibrations, 3 runs (2 atoms): 90 to 118 s each on 16 vCPUs (AMD EPYC).", "a reference gas, relaxed in r²SCAN+rVV10 in VASP, with its vibrations, 3 runs (2 atoms): 550 to 918 s each on 16 vCPUs (AMD EPYC).", "single points in r²SCAN and r²SCAN+rVV10 in VASP, with Bader charges by critic2, and r²SCAN's levels on the fine mesh, 8 runs (107 to 109 atoms): 1,360 to 3,741 s each on 32 vCPUs (AMD EPYC, Intel Xeon).", "a PBEsol single point in VASP, on the coarse mesh, 8 runs (107 to 109 atoms): 498 to 1,181 s each on 16 vCPUs (AMD EPYC, Intel Xeon).", "a RPBE single point in VASP, on the coarse mesh, 8 runs (107 to 109 atoms): 557 to 843 s each on 16 vCPUs (AMD EPYC, Intel Xeon).", "a search for forms and paths with the learned potential PET-MAD-S 1.6, which only proposes structures (109 atoms): 606 s on 8 vCPUs (AMD EPYC).", "a search for forms and paths with the learned potential PET-OMat-S 1.0, which only proposes structures (109 atoms): 2,272 s on 8 vCPUs (AMD EPYC).", "the choice of the next runs, with any further paths from the learned potential PET-MAD-S 1.6, 3 runs: 1 to 3 s each on 4 vCPUs (AMD EPYC, Intel Xeon).", "a r²SCAN single point in VASP, to screen a proposed structure, 8 runs (107 to 109 atoms): 579 to 1,456 s each on 16 vCPUs (AMD EPYC, Intel Xeon).", "a r²SCAN relaxation in VASP, with the guest's force constants, 4 runs (108 to 109 atoms): 1,728 to 3,374 s each on 32 vCPUs (AMD EPYC, Intel Xeon).", "a r²SCAN search for a saddle in VASP, with the guest's force constants and a descent to its ends, 2 runs (109 atoms): 3,477 to 3,796 s each on 32 vCPUs (AMD EPYC).", "PBEsol single points in VASP, with and without spin, 4 runs (108 to 109 atoms): 1,850 to 2,353 s each on 16 vCPUs (AMD EPYC, Intel Xeon).", "a search for single sites' forms with the learned potential PET-MAD-S 1.6, which only proposes structures, 2 runs (107 atoms): 185 to 326 s each on 4 vCPUs (AMD EPYC).", "a search for single sites' forms with the learned potential PET-OMat-S 1.0, which only proposes structures, 2 runs (107 atoms): 152 to 244 s each on 4 vCPUs (AMD EPYC).", "a r²SCAN relaxation in VASP, 3 runs (107 atoms): 760 to 1,330 s each on 32 vCPUs (AMD EPYC).", "a search for the guest's forms at a vacancy with the learned potential PET-MAD-S 1.6, which only proposes structures, 4 runs (108 atoms): 131 to 202 s each on 8 vCPUs (AMD EPYC, Intel Xeon).", "a search for the guest's forms at a vacancy with the learned potential PET-OMat-S 1.0, which only proposes structures, 2 runs (108 atoms): 128 s each on 8 vCPUs (AMD EPYC)."]}